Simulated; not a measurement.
{"formula": "Ag3AsSe4", "space_group": "I-42m", "property": "dielectric response", "method": {"name": "r²SCAN perturbation theory for the field, and r²SCAN+rVV10 finite displacements for the vibrations, at 0 K", "program": "dft", "known_error": "In our tests against measurements, in r²SCAN, electronic permittivities were typically 5% off (81 crystals)."}, "notes": ["HSE06, or a U, can also open a gap in a crystal that is really a metal, and an insulator's response then doesn't apply to it.", "The remaining notes are on the crystal's structure and ground state.", "r²SCAN+rVV10 puts Cu's and Ag's filled d levels too high, so such a compound's gap is typically 0.6 to 1.1 eV too narrow, and can close."], "values": {"static_permittivity": null, "electronic_permittivity": null, "ionic_permittivity": null, "refractive_index": null, "principal_refractive_indices": null, "birefringence": null, "reflectance_below_the_gap": null, "electronic_polarisability_Å3_per_formula_unit": null, "static_permittivity_tensor": null, "electronic_permittivity_tensor": null, "born_charges_e": null, "infrared_active_frequencies_cm-1": null, "permittivity_that_each_adds": null, "other_optical_frequencies_cm-1": null, "highest_polar_longitudinal_frequency_cm-1": null}, "structure": {"cell": {"a": 5.969, "c": 11.518}, "sites": [["Ag", "2a", 0, 0, 0], ["Ag", "4d", 0, 0.5, 0.25], ["As", "2b", 0, 0, 0.5], ["Se", "8i", 0.2289, 0.2289, 0.3814]], "relaxed_in": "r²SCAN+rVV10", "starting_structure": "a guess, made by putting other elements into another crystal's structure, and relaxing or resizing it with learned potentials"}, "ground_state": {"method": "r²SCAN+rVV10", "program": "dft", "energy_above_hull_meV_per_atom": 58, "magnetic_order": "none"}, "notes_on_the_results": {"notes": ["No permittivity is given. In r²SCAN+rVV10 the crystal has no gap, so it screens a steady field completely.", "The crystal has no gap in r²SCAN+rVV10, and a separate run found one of 0.62 eV in HSE06.", "The remaining notes are on the crystal's structure and ground state.", "Another structure of this formula, one built by analogy with a form of Ag₃PSe₄, in space group Pmn2_1, lies 19 meV per atom below the crystal."]}}